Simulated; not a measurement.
{"formula": "TiPdIn2", "space_group": "Cmcm", "property": "orbital make-up of the electronic states", "method": {"name": "r²SCAN, with Löwdin's projections of the states", "program": "our DFT code", "known_error": "In our tests on 61 crystals, our DFT code and VASP agreed within 0.05 eV on a centre and 1 point on a share nine times in ten, but another choice of orbitals often changes a share by 10 to 60% of itself, and typically moves a centre by 0.1 eV, or by 0.3 for an early metal's d and 0.7 for a metal's p."}, "notes": ["Our DFT code projects the states on free atoms' orbitals, made orthogonal by Löwdin's method, and our own script averages over energy, so counts and shares are approximate.", "A shell's centre is the mean energy of the middle 80% of its filled states, over all its element's atoms, and its marks are the means around their 10% and 90% points. Its count includes its share of the bonds, so a formally empty shell has one too.", "Energies are from the Fermi level, and states are counted down to −12 eV, or −17 for Ti 3d, In 5s and In 5p. A shell may have gaps between its marks, so its centre is a mean and needn't be a level. Weight in a distant band can pull a mark far out, and the centre too.", "Densities of states are of both spins, and are converged to about 5%, except beside narrow peaks and in dips. Those at the Fermi level are averaged over about 0.1 eV, so beside a steep edge they take in its tail.", "The rest of the states lies in shells that aren't named, such as most elements' outer s, or in no orbital, as between the atoms. Most metals' empty p shells aren't projected on, so their neighbours' counts and shares take in part of that weight.", "These states are calculated without spin–orbit coupling, which would split In 5p.", "The remaining notes are on the crystal's structure and ground state.", "r²SCAN can give a metal moments that are too large, or that the real one lacks, and can choose the wrong order."], "caution": "The crystal's structure or ground state is in some doubt; see the notes after the results.", "values": {"filled_shells": {"Ti 3d": {"electrons_per_atom": 2.8, "centre_eV": -1.35, "lower_mark_eV": -4.2, "upper_mark_eV": -0.2}, "Pd 4d": {"electrons_per_atom": 9.3, "centre_eV": -3.68, "lower_mark_eV": -4.8, "upper_mark_eV": -2.3}, "In 5s": {"electrons_per_atom": 1.1, "centre_eV": -6.2, "lower_mark_eV": -8.7, "upper_mark_eV": -2.0}, "In 5p": {"electrons_per_atom": 2.3, "centre_eV": -3.22, "lower_mark_eV": -7.1, "upper_mark_eV": -0.8}}, "states_at_the_fermi_level_per_eV_per_atom": 0.36, "mean_states_per_eV_per_atom_in_ranges_from_the_fermi_level": {"−1.5 to 0 eV": 0.63, "−0.3 to 0 eV": 0.52, "0 to 0.3 eV": 0.36, "0 to 1.5 eV": 0.84}, "shares_at_the_fermi_level_percent": {"Ti 3d": 65, "In 5p": 19, "Pd 4d": 9, "In 5s": 3, "the rest": 4}, "states_at_the_fermi_level_per_eV_per_atom_of_its_element": {"Ti 3d": 0.93, "Pd 4d": 0.12, "In 5s": 0.02, "In 5p": 0.14}}, "structure": {"cell": {"a": 4.488, "b": 10.521, "c": 6.624}, "sites": [["Ti", "4c", 0, 0.0743, 0.25], ["Pd", "4c", 0, 0.8231, 0.25], ["In", "8f", 0, 0.3643, 0.0265]], "relaxed_in": "r²SCAN", "starting_structure": "a guess, made by putting other elements into a known structure and scaling its cell"}, "ground_state": {"method": "r²SCAN", "program": "our DFT code", "energy_above_hull_meV_per_atom": 153, "magnetic_order": "antiferromagnetic"}, "notes_on_the_results": {"notes": ["Within 1.5 eV of the Fermi level the density of states, per eV and atom and averaged over about 0.1 eV, is highest (1.12) at +1.10 eV. Within 1.5 eV of the Fermi level it is lowest (0.33) at +0.10 eV.", "The remaining notes are on the crystal's structure and ground state.", "In its magnetic order, a distortion strains the crystal by up to 1.1% and shifts atoms by up to 0.03 Å, which is averaged out in the structure that is given."]}, "run_times": {"this_property": ["Our DFT code, r²SCAN single point with density of states (16 atoms, 243 k-points, 1,280-point k-mesh for the density of states, spin-polarised): 94 s on 16 vCPUs (AMD EPYC)."]}}